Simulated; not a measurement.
{"formula": "Zr2At5Cl", "space_group": "Amm2", "property": "Bader charges", "method": {"name": "r²SCAN+rVV10, with Bader's analysis of the density", "program": "our DFT code", "known_error": "In our tests on over 100 crystals, our DFT code's and VASP's mean charges of an element differed by 0.01 e in the median, and by about 0.3 e at most, in perchlorates, where our DFT code's match a calculation with all the electrons."}, "notes": ["Sites are numbered by element in the order of the structure's list, and are given only where an element's atoms differ by 0.05 e or more.", "A Bader charge is not an oxidation state: in a salt it's usually smaller, and in an alloy it also counts how the atoms share the space.", "Our own script averages the atoms' charges, and gives any maximum of the density on a bond between two like atoms of a non-metal or metalloid to those atoms.", "The values leave out spin–orbit coupling.", "The remaining notes are on the crystal's structure and ground state.", "Nearly all the compounds of At from which the hull is built are copies of like elements' compounds, so a missing competing phase is likelier than usual.", "Spin–orbit coupling, left out unless a result names it, is strong in At. In our r²SCAN tests it raised four astatides' formation energies by 0.2 eV per At atom, lowered KAtF₄'s by as much, and narrowed the astatides' gaps by up to 0.9 eV.", "The ground state's two gaps alone don't show whether spin–orbit coupling has inverted the bands."], "caution": "The crystal's structure or ground state is in some doubt; see the notes after the results.", "values": {"mean_charges_e": {"Zr": 1.63, "At": -0.51, "Cl": -0.7}, "charges_of_unlike_sites_e": {"At1": -0.54, "At2": -0.53, "At3": -0.48}, "mean_basin_volumes_Å3": {"Zr": 15.8, "At": 50.2, "Cl": 33.5}}, "structure": {"cell": {"a": 6.599, "b": 13.012, "c": 7.387}, "sites": [["Zr", "4c", 0.2686, 0, 0], ["At", "2a", 0, 0, 0.3306], ["At", "4d", 0, 0.1592, 0.8169], ["At", "4e", 0.5, 0.1729, 0.1629], ["Cl", "2b", 0.5, 0, 0.7236]], "relaxed_in": "r²SCAN+rVV10", "starting_structure": "a guess, made by putting other elements into another crystal's structure, with its cell estimated from like compounds, by learned potentials and a fit to DFT's volumes"}, "ground_state": {"method": "r²SCAN+rVV10", "program": "our DFT code", "energy_above_hull_meV_per_atom": 13, "magnetic_order": "none"}, "notes_on_the_results": {"notes": ["The remaining notes are on the crystal's structure and ground state.", "In r²SCAN+rVV10, a gap as narrow as this crystal's is often half the real one, or less."]}, "run_times": {"this_property": ["Our DFT code, r²SCAN+rVV10 single point with Bader charges (8 atoms, 120 k-points): 68 s on 4 vCPUs (Intel Xeon)."]}}